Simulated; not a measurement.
{"series": "Light impurities in ZrN, at N vacancies", "what_changes": "the guest", "about": "These values are gathered from the members' own records, and the series may have further members that aren't given here. A pair of members is compared in the methods that have both. The methods disagree on it if two put it in opposite orders, each by more than any stated margin, and it's otherwise too close to tell if one is within that margin. Signs are counted likewise. A percentage is null where the mean size is within the margin. Agreement between methods doesn't show that they're right.", "quantities": [{"quantity": "the static solution energy from the guest's element, with the removed atom going to its own pure element, in eV", "methods_and_checks": ["Calculated in VASP, in an ideal crystal, at r²SCAN's structures, which began from learned potentials' searches. The other methods are single points. We found no sound measurement for this sort of guest and host, so these values are unchecked."], "members": [{"member": "H", "note": "The guest's element is taken as H₂ gas.", "r²SCAN": 3.0, "r²SCAN+rVV10": 3.12, "PBEsol": 2.78, "RPBE": 2.37}, {"member": "He", "note": "The guest's element is taken as He gas.", "r²SCAN": 6.66, "r²SCAN+rVV10": 6.81, "PBEsol": 6.45, "RPBE": 5.99}, {"member": "B", "note": "The guest's element is taken as α-rhombohedral B.", "r²SCAN": 2.31, "r²SCAN+rVV10": 2.47, "PBEsol": 2.68, "RPBE": 1.75}, {"member": "C", "note": "The guest's element is taken as diamond, which is not its standard state.", "r²SCAN": 1.44, "r²SCAN+rVV10": 1.59, "PBEsol": 1.79, "RPBE": 0.97}, {"member": "O", "note": "The guest's element is taken as O₂ gas.", "r²SCAN": -1.44, "r²SCAN+rVV10": -1.42, "PBEsol": -1.41, "RPBE": -1.45}, {"member": "F", "note": "The guest's element is taken as F₂ gas.", "r²SCAN": 0.28, "r²SCAN+rVV10": 0.37, "PBEsol": 0.37, "RPBE": 0.06}, {"member": "P", "note": "The guest's element is taken as P₂ gas, which is not its standard state.", "r²SCAN": 2.38, "r²SCAN+rVV10": 2.36, "PBEsol": 2.31, "RPBE": 2.05}, {"member": "S", "note": "The guest's element is taken as S₂ gas, which is not its standard state. In the lowest interstitial at least one of the host's atoms has left its own site, which may take a high barrier. The values assume that such an atom stays near, though it may go off altogether and leave the guest with a vacancy. By the quicker settings, the guest in the undisturbed crystal lies about 3.1 eV higher, and would have a higher solution energy, a stronger binding to vacancies and perhaps a lower barrier, by up to that much. Its own record lists a doubt.", "r²SCAN": 1.96, "r²SCAN+rVV10": 1.92, "PBEsol": 1.76, "RPBE": 1.69}, {"member": "Cl", "note": "The guest's element is taken as Cl₂ gas. Its own record lists a doubt.", "r²SCAN": 4.28, "r²SCAN+rVV10": 4.25, "PBEsol": 4.08, "RPBE": 4.02}, {"member": "Ar", "note": "The guest's element is taken as Ar gas. Its own record lists a doubt.", "r²SCAN": 11.72, "r²SCAN+rVV10": 11.7, "PBEsol": 11.1, "RPBE": 11.12}, {"member": "Br", "note": "The guest's element is taken as Br₂ gas, which is not its standard state. Its own record lists a doubt.", "r²SCAN": 6.42, "r²SCAN+rVV10": 6.38, "PBEsol": 6.12, "RPBE": 6.03}, {"member": "I", "note": "The guest's element is taken as I₂ gas, which is not its standard state. In the lowest interstitial at least one of the host's atoms has left its own site, which may take a high barrier. The values assume that such an atom stays near, though it may go off altogether and leave the guest with a vacancy. By the quicker settings, the guest in the undisturbed crystal lies about 3.7 eV higher, and would have a higher solution energy, a stronger binding to vacancies and perhaps a lower barrier, by up to that much. Its own record lists a doubt.", "r²SCAN": 10.34, "r²SCAN+rVV10": 10.27, "PBEsol": 9.78, "RPBE": 9.57}], "agreement": {"margin": 0.03, "all methods": {"on_each_member's_sign": {"agree": 12, "disagree": 0}, "on_each_pair's_order": {"agree": 63, "disagree": 2, "too_close_to_tell": 1}}, "r²SCAN+rVV10 against r²SCAN": {"on_each_member's_sign": {"agree": 12, "disagree": 0}, "on_each_pair's_order": {"agree": 65, "disagree": 1}, "mean_difference": 0.0392, "mean_absolute_difference_as_percent_of_the_mean_size": 1.7, "mean_absolute_difference_in_changes_between_members_as_percent_of_their_mean_size": 2.2}, "PBEsol against r²SCAN": {"on_each_member's_sign": {"agree": 12, "disagree": 0}, "on_each_pair's_order": {"agree": 64, "disagree": 1, "too_close_to_tell": 1}, "mean_difference": -0.128, "mean_absolute_difference_as_percent_of_the_mean_size": 6.2, "mean_absolute_difference_in_changes_between_members_as_percent_of_their_mean_size": 7.8}, "RPBE against r²SCAN": {"on_each_member's_sign": {"agree": 12, "disagree": 0}, "on_each_pair's_order": {"agree": 65, "disagree": 1}, "mean_difference": -0.432, "mean_absolute_difference_as_percent_of_the_mean_size": 9.9, "mean_absolute_difference_in_changes_between_members_as_percent_of_their_mean_size": 5.8}}}, {"quantity": "the static binding energy of an interstitial guest to the vacancy, positive where they attract, in eV", "methods_and_checks": ["Calculated in VASP, in an ideal crystal, at r²SCAN's structures, which began from learned potentials' searches. The other methods are single points. We found no sound measurement for this sort of guest and host, so these values are unchecked."], "members": [{"member": "H", "r²SCAN": 1.87, "r²SCAN+rVV10": 1.9, "PBEsol": 1.99, "RPBE": 1.81}, {"member": "He", "r²SCAN": 0.81, "r²SCAN+rVV10": 0.82, "PBEsol": 0.92, "RPBE": 0.81}, {"member": "B", "r²SCAN": 4.75, "r²SCAN+rVV10": 4.82, "PBEsol": 4.63, "RPBE": 4.34}, {"member": "C", "r²SCAN": 6.07, "r²SCAN+rVV10": 6.15, "PBEsol": 5.94, "RPBE": 5.6}, {"member": "O", "r²SCAN": 4.15, "r²SCAN+rVV10": 4.23, "PBEsol": 4.5, "RPBE": 3.99}, {"member": "F", "r²SCAN": 2.98, "r²SCAN+rVV10": 3.01, "PBEsol": 3.35, "RPBE": 3.1}, {"member": "P", "r²SCAN": 5.86, "r²SCAN+rVV10": 5.94, "PBEsol": 5.82, "RPBE": 5.46}, {"member": "S", "note": "In the lowest interstitial at least one of the host's atoms has left its own site, which may take a high barrier. The values assume that such an atom stays near, though it may go off altogether and leave the guest with a vacancy. By the quicker settings, the guest in the undisturbed crystal lies about 3.1 eV higher, and would have a higher solution energy, a stronger binding to vacancies and perhaps a lower barrier, by up to that much. Its own record lists a doubt.", "r²SCAN": 5.97, "r²SCAN+rVV10": 6.09, "PBEsol": 6.28, "RPBE": 5.61}, {"member": "Cl", "note": "Its own record lists a doubt.", "r²SCAN": 5.62, "r²SCAN+rVV10": 5.72, "PBEsol": 5.91, "RPBE": 5.28}, {"member": "Ar", "note": "Its own record lists a doubt.", "r²SCAN": 4.4, "r²SCAN+rVV10": 4.5, "PBEsol": 4.77, "RPBE": 4.17}, {"member": "Br", "note": "Its own record lists a doubt.", "r²SCAN": 5.97, "r²SCAN+rVV10": 6.07, "PBEsol": 6.21, "RPBE": 5.61}, {"member": "I", "note": "In the lowest interstitial at least one of the host's atoms has left its own site, which may take a high barrier. The values assume that such an atom stays near, though it may go off altogether and leave the guest with a vacancy. By the quicker settings, the guest in the undisturbed crystal lies about 3.7 eV higher, and would have a higher solution energy, a stronger binding to vacancies and perhaps a lower barrier, by up to that much. Its own record lists a doubt.", "r²SCAN": 5.9, "r²SCAN+rVV10": 6.03, "PBEsol": 6.24, "RPBE": 5.55}], "agreement": {"margin": 0.03, "all methods": {"on_each_member's_sign": {"agree": 12, "disagree": 0}, "on_each_pair's_order": {"agree": 58, "disagree": 5, "too_close_to_tell": 3}}, "r²SCAN+rVV10 against r²SCAN": {"on_each_member's_sign": {"agree": 12, "disagree": 0}, "on_each_pair's_order": {"agree": 65, "disagree": 0, "too_close_to_tell": 1}, "mean_difference": 0.0775, "mean_absolute_difference_as_percent_of_the_mean_size": 1.7, "mean_absolute_difference_in_changes_between_members_as_percent_of_their_mean_size": 2.2}, "PBEsol against r²SCAN": {"on_each_member's_sign": {"agree": 12, "disagree": 0}, "on_each_pair's_order": {"agree": 58, "disagree": 5, "too_close_to_tell": 3}, "mean_difference": 0.184, "mean_absolute_difference_as_percent_of_the_mean_size": 5.1, "mean_absolute_difference_in_changes_between_members_as_percent_of_their_mean_size": 11.1}, "RPBE against r²SCAN": {"on_each_member's_sign": {"agree": 12, "disagree": 0}, "on_each_pair's_order": {"agree": 63, "disagree": 0, "too_close_to_tell": 3}, "mean_difference": -0.252, "mean_absolute_difference_as_percent_of_the_mean_size": 6.0, "mean_absolute_difference_in_changes_between_members_as_percent_of_their_mean_size": 10.8}}}]}